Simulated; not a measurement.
{"formula": "Fr2AsBr5", "space_group": "I4mm", "property": "relaxed structure and formation energy", "method": {"name": "r²SCAN+rVV10", "program": "dft", "known_error": "On compounds with a large volume per atom in our tests, it missed measured formation enthalpies by 0.06 eV per atom and volumes by 1.7% on average."}, "notes": ["A learned potential took the relaxation's first steps, and DFT finished it. No distortion of lower symmetry was looked for, except any that an order of spins or orbitals brings, so the crystal may be unstable against one.", "The values with spin–orbit coupling rest on a further run, with no atom moved. All the others leave it out.", "The hull is built from a list of measured and predicted phases of these elements, in the same method. Most of those were relaxed by a learned potential and then loosely by DFT, which in a few left the potential's cell as it was.", "A label such as Br1 counts that element's sites, in the structure's order.", "Our list of phases has no other structure of this formula, so none was compared.", "Nearly all the compounds of Fr from which the hull is built are copies of like elements' compounds, so a missing competing phase is likelier than usual.", "Francium has no stable isotope, so this crystal is radioactive.", "The gap of a halide in r²SCAN+rVV10 is typically 25 to 35% too narrow, by our tests."], "structure": {"cell": {"a": 7.994, "c": 9.939}, "sites": [["Fr", "4b", 0, 0.5, 0], ["As", "2a", 0, 0, 0.2336], ["Br", "2a", 0, 0, 0.9948], ["Br", "8c", 0.2353, 0.2353, 0.25]], "relaxed_in": "r²SCAN+rVV10", "before_relaxation": {"source": "a guess, made by putting other elements into another crystal's structure, with its cell estimated from like compounds, by learned potentials and a fit to DFT's volumes", "space_group": "I4mm", "cell": {"a": 8.198, "c": 9.922}, "sites": [["Fr", "4b", 0, 0.5, 0], ["As", "2a", 0, 0, 0.2344], ["Br", "2a", 0, 0, 0.9927], ["Br", "8c", 0.2329, 0.2329, 0.2512]]}}, "values": {"formation_energy_eV_per_atom": -1.271, "energy_above_hull_meV_per_atom": 43, "band_gap_eV": 2.77, "gap_is_direct": false, "least_direct_gap_eV": 3.0, "density_g_per_cm3": 4.81, "volume_Å3_per_atom": 39.69, "magnetic_order": "none", "formation_energy_with_spin_orbit_eV_per_atom": -1.268, "band_gap_with_spin_orbit_eV": 2.74, "least_direct_gap_with_spin_orbit_eV": 2.94, "dimensions_of_bonding": 3, "is_polar": true, "nearest_neighbours_Å": {"As–Br": 2.37, "Fr–Br": 3.77}, "neighbours": {"Fr": "10 Br (8 at 3.77 and 2 at 4.00 Å)", "As": "5 Br (1 at 2.37 and 4 at 2.66 Å) [AsBr₅ square pyramid]", "Br1": "1 As at 2.37 Å and 4 Fr at 4.00 Å", "Br2": "1 As at 2.66 Å and 4 Fr at 3.77 Å"}, "lowest_mixture_of_other_formulas": [{"formula": "Fr3As2Br9", "space_group": "P-3m1", "share_of_atoms": 0.875, "formation_energy_eV_per_atom": -1.217, "structure_is_by_analogy": true}, {"formula": "FrBr", "space_group": "Pm-3m", "share_of_atoms": 0.125, "formation_energy_eV_per_atom": -1.992, "structure_is_by_analogy": true}], "energy_above_that_mixture_meV_per_atom": 43}, "notes_on_the_results": {"notes": ["The formation energy is relative to bcc Fr (a calculated form, as the solid has never been made), grey As and solid Br₂.", "The relaxed crystal is itself among the listed phases, one built by analogy with a form of Cs₂AsBr₅.", "No moments survive from a start with parallel spins.", "The band gap is indirect, from the zone-boundary point k = (0.5, 0.5, 0.5) to the zone-boundary point k = (0.5, 0, 0.5). The least direct gap lies at the zone-boundary point k = (0.5, 0, 0.5). Here k is in the reciprocal axes of the conventional cell."]}, "run_times": {"relaxation_and_ground_state": ["The learned potential PET-MAD, first guess at the structure, which DFT may not use (8 atoms): 11 s on 4 vCPUs (AMD EPYC).", "r²SCAN+rVV10 single point, 2 runs (8 atoms, 3×3×3 k-mesh): 22 s and 58 s (spin-polarised) on 4 vCPUs (Intel Xeon).", "r²SCAN+rVV10 relaxation (8 atoms, 3×3×3 k-mesh, 8 steps): 2.2 min on 4 vCPUs (Intel Xeon).", "r²SCAN+rVV10 relaxation (8 atoms, 5×5×5 k-mesh, 3 steps): 15 s on 16 vCPUs (AMD EPYC).", "r²SCAN+rVV10 single point with band energies, 2 runs (8 atoms, 3×3×3 k-mesh): 24 s (bands at 28 k-points) and 28 s (bands at 39 k-points) on 4 vCPUs (AMD EPYC).", "r²SCAN+rVV10+SOC single point with band energies (8 atoms, 3×3×3 k-mesh, bands at 10 k-points): 26 s on 16 vCPUs (AMD EPYC).", "Together these used 29 vCPU-minutes."]}}